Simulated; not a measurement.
{"formula": "GeIr2Se5", "space_group": "P2/m", "property": "Seebeck coefficient against doping and temperature", "of": {"carriers": "holes"}, "method": {"name": "Boltzmann equation at a constant relaxation time, on r²SCAN's bands with spin–orbit coupling and without rVV10", "program": "The DFT code and BoltzTraP2 26.3.1", "known_error": "In our tests on 18 doped crystals with gaps under 1 eV in r²SCAN, it missed 76 measured coefficients by 24 μV/K in the median, and nine in ten by under 100. Our checks add no k-points between the lines that a note describes, so a value can occasionally be off by several times what they show, above all where many bands cross near an edge, as in a supercell."}, "notes": ["Each mass is that of one parabolic band with as many holes and the same conductivity or Seebeck coefficient. Those are of the holes alone, and count the undoped crystal's own among them.", "The values without an axis are for grains of all orientations side by side. In so low a symmetry the axes are the conductivity's principal ones, which are found anew at each doping and temperature.", "While one sign of carrier conducts, the coefficient depends on how the relaxation time changes with energy, and not on its length. The second set of values has scattering in proportion to the density of states, which in doped crystals missed measurements by more, nearly always falling short, and sometimes had the wrong sign.", "Doping only moves the Fermi level in the static crystal's bands, which is crude at 10²¹ per cm³. Phonon drag and polarons are left out, and whether the crystal can be so doped or so heated isn't calculated."], "caution": "Some of these results are doubtful; see the notes after them.", "values": {"net_doping_per_cm3": [1e+18, 1e+19, 1e+20, 1e+21], "seebeck_coefficient_microvolt_per_K": {"300 K": [686, 488, 292, 105], "600 K": [691, 548, 350, 154], "900 K": [-124, 391, 383, 189]}, "seebeck_coefficient_with_scattering_by_density_of_states_microvolt_per_K": {"300 K": [624, 427, 237, 101], "600 K": [419, 536, 344, 164], "900 K": [-434, -58, 370, 192]}, "seebeck_coefficient_by_axis_microvolt_per_K": {"best conducting": {"300 K": [681, 483, 288, 106], "600 K": [688, 547, 349, 153], "900 K": [-138, 378, 376, 180]}, "second": {"300 K": [686, 487, 290, 88], "600 K": [717, 524, 325, 191], "900 K": [-245, 336, 429, 239]}, "third": {"300 K": [715, 517, 318, 123], "600 K": [676, 582, 385, 119], "900 K": [481, 528, 353, 153]}}, "conductivity_over_relaxation_time_1e18_per_ohm_m_s": {"300 K": [0.014, 0.14, 1.4, 11], "600 K": [0.011, 0.1, 1.0, 8.9], "900 K": [0.082, 0.11, 0.86, 7.9]}, "conductivity_over_relaxation_time_by_axis_1e18_per_ohm_m_s": {"best conducting": {"300 K": [0.028, 0.28, 2.7, 21], "600 K": [0.021, 0.2, 1.9, 17], "900 K": [0.16, 0.21, 1.6, 15]}, "second": {"300 K": [0.0092, 0.092, 0.9, 7.2], "600 K": [0.0061, 0.06, 0.59, 4.9], "900 K": [0.068, 0.071, 0.52, 5.2]}, "third": {"300 K": [0.0055, 0.055, 0.55, 5.1], "600 K": [0.0054, 0.051, 0.5, 4.8], "900 K": [0.017, 0.049, 0.44, 3.7]}}, "undoped_seebeck_coefficient_microvolt_per_K": {"600 K": -273, "900 K": -205}, "undoped_seebeck_coefficient_with_scattering_by_density_of_states_microvolt_per_K": {"600 K": -660, "900 K": -446}, "undoped_seebeck_coefficient_by_axis_microvolt_per_K": {"best conducting": {"600 K": -289, "900 K": -216}, "second": {"600 K": -469, "900 K": -309}, "third": {"600 K": 629, "900 K": 439}}, "undoped_conductivity_over_relaxation_time_1e18_per_ohm_m_s": {"600 K": 0.0042, "900 K": 0.087}, "undoped_conductivity_over_relaxation_time_by_axis_1e18_per_ohm_m_s": {"best conducting": {"600 K": 0.0082, "900 K": 0.17}, "second": {"600 K": 0.0034, "900 K": 0.075}, "third": {"600 K": 0.00087, "900 K": 0.015}}, "undoped_carriers_of_each_sign_per_cm3": {"600 K": 1.2e+17, "900 K": 2.8e+18}, "fermi_level_below_the_valence_band_top_eV": {"300 K": [-0.14, -0.09, -0.02, 0.06], "600 K": [-0.35, -0.23, -0.11, 0.03], "900 K": [-0.47, -0.38, -0.2, 0.0]}, "conductivity_mass_in_electron_masses": {"300 K": [2.0, 2.0, 2.1, 2.6], "600 K": [2.7, 2.7, 2.8, 3.2], "900 K": [3.2, 3.2, 3.3, 3.6]}, "seebeck_mass_in_electron_masses": {"300 K": [4.5, 4.5, 4.4, 3.8], "600 K": [3.6, 3.6, 3.5, 3.2], "900 K": [3.1, 3.1, 3.1, 2.9]}, "highest_power_factor_over_relaxation_time_1e10_W_per_m_K2_s": {"300 K": 16, "600 K": 22, "900 K": 28}, "doping_at_that_power_factor_per_cm3": {"300 K": 4e+20, "600 K": 7e+20, "900 K": 1e+21}, "seebeck_coefficient_at_that_power_factor_microvolt_per_K": {"300 K": 179, "600 K": 189, "900 K": 189}, "gap_of_these_bands_eV": 0.81}, "structure": {"cell": {"a": 7.665, "b": 3.703, "c": 12.342, "beta": 102.93}, "sites": [["Ge", "2m", 0.1674, 0, 0.3343], ["Ir", "2m", 0.2545, 0, 0.1553], ["Ir", "2n", 0.248, 0.5, 0.844], ["Se", "2m", 0.1626, 0, 0.7049], ["Se", "2m", 0.3357, 0, 0.9733], ["Se", "2n", 0.0459, 0.5, 0.1067], ["Se", "2n", 0.2415, 0.5, 0.4586], ["Se", "2n", 0.4719, 0.5, 0.2308]], "relaxed_in": "r²SCAN+rVV10", "starting_structure": "a guess, made by putting other elements into another crystal's structure, and relaxing or resizing it with learned potentials"}, "ground_state": {"method": "r²SCAN+rVV10", "program": "dft", "energy_above_hull_meV_per_atom": 0, "magnetic_order": "none"}, "notes_on_the_results": {"notes": ["The undoped crystal's own electrons and holes change the coefficient by 10 μV/K or more up to 10¹⁸ per cm³ at 600 K and up to 10¹⁹ at 900 K, and the second set's often at heavier doping and lower temperature too. Those values, of which some even have their sign reversed, hang on the gap, and on giving electrons and holes the same relaxation time. r²SCAN usually makes a gap too narrow. HSE06 gives these bands a gap of 1.30 eV.", "The bands have a gap of 0.81 eV, against a gap of 0.79 eV without spin–orbit coupling.", "The sums count the calculated bands' states within 1.2 eV of the band edges, with BoltzTraP2's limit on the Fermi function's argument (fd._FD_XMAX) set to 60. For the second set, our script finds the mean squared velocity at each energy in bins of 0.005 meV, on up to eight randomly shifted k-meshes.", "BoltzTraP2 interpolated the bands from 1,203 k-points that symmetry leaves distinct, and misses further points near the edges by about 1 meV. The crystal's lattice planes lie up to 12.0 Å apart, so each k-point near a band edge was put on a line of 16 across the zone, at right angles to those planes. As a check, the sums were repeated with lines of half as many, and with a Fourier series that is smoother from one line to the next, each time with other random shifts. That changes the given tables of Seebeck coefficients and conductivities by 2% or less, with a coefficient's size taken as at least 86 μV/K and at most 500.", "The undoped values hang on the gap, and the coefficient above all on the assumption that electrons and holes have the same relaxation time. At 300 K so few carriers cross the gap that they aren't given.", "The highest power factor is sought among the dopings of 10¹⁷ to 10²¹ per cm³ that give the coefficient the carriers' own sign, and leave the Fermi level within 0.5 eV of the gap. At 900 K it is still rising at one of those limits.", "The remaining notes are on the crystal's structure and ground state.", "At its size, the gap in r²SCAN+rVV10 is typically 20 to 40% too narrow, by our tests, and can be under half the real one."]}, "run_times": {"this_property": ["r²SCAN single point (16 atoms, 30 k-points): 17 s on 4 vCPUs (AMD EPYC).", "r²SCAN single point (16 atoms, 120 k-points): 12 s on 16 vCPUs (AMD EPYC).", "r²SCAN single point with band energies, 2 runs (16 atoms, 70 k-points): 15 s (bands at 45 k-points) and 24 s (bands at 130 k-points) on 16 vCPUs (AMD EPYC).", "r²SCAN+SOC single point with band energies, 4 runs (16 atoms, 60 k-points): from 31 s (bands at 39 k-points) to 77 s (bands at 102 k-points) on 16 vCPUs, summing to 3.5 min.", "r²SCAN+SOC single point with band energies, 6 runs (16 atoms, 60 k-points): from 1.7 min (bands at 159 k-points) to 9.7 min (bands at 158 k-points) on 16 vCPUs (Intel Xeon), summing to 29 min.", "BoltzTraP2, band interpolation and Boltzmann transport, 3 runs (16 atoms, 13 bands): from 16 s (610 irreducible k-points) to 33 s (1,203 irreducible k-points) on 4 vCPUs (AMD EPYC), summing to 77 s.", "Together these used 8.9 vCPU-hours."]}}